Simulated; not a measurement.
{"material": "Pn-3m Cu₂O(110) on F-43m ZnS(110)", "family": "junctions of semiconductors and insulators", "design": {"substrate": "ZnS", "film": "Cu2O", "fit": 1}, "method": "One abrupt interface between two stoichiometric slabs in vacuum, at 0 K, with the film strained to the substrate. Indices are on the axes of each space group's standard setting. Each crystal was relaxed beforehand in r²SCAN+rVV10 in VASP. The learned potential PET-MAD ranked its faces and endings, and with D3 chose the arrangement, and but for magnetic metals and some other magnets set the film's thinning and inner displacements and each slab's far face, which DFT holds as they are. r²SCAN+rVV10 in our DFT code (PAW, 480 eV, dipole correction) relaxed up to 6 Å on each side of the interface, and the same atoms of each slab alone, for up to three pairs of endings. The values are those of the pair with the highest work of separation less the cost of its two cuts, which is the potential's less what the bare slabs gain in DFT. That pair's bare film is then compared, by its shape, with a table, made once beforehand, of the substrates that this library's calculations relaxed for the same cut of its face. Here the most like of them lies clearly above the lowest in a cell that tiles this one, of those with no more paired anions. So the film is also started from that lowest slab, strained to fit, and relaxed and run in the same way as the search's. It ends 0.13 J/m² lower, so the work of separation, the film's bare levels and the dipole are that film's. The field that carries the film's band edges to the interface in the joined cell is still fitted with the search's own film. Band edges are those of the unstrained bulk crystals in HSE06, plus any spin–orbit shift, lined up by the atoms' potentials in each slab's middle, and followed to the interface along any field there. The spin–orbit shifts of ZnS and Cu₂O are from r²SCAN in VASP.", "check_against_measurements": {"summary": "The valence offsets were compared with published measurements on 103 pairs, whatever face was measured, and the conduction offsets on 40, many of them derived from measured gaps. They were 0.91 and 0.93 eV off (root mean square). Half of the valence offsets were within 0.38 eV, but 19 missed by over 1 eV, and the worst by 3.9 eV. Sorted afterwards, those with a face that is said to be made neutral by a partly filled plane, or with a warning of a field, did no better than predicting no change, and those with a gap of over 6 eV were about 1.2 eV off. The work and the dipole are unchecked. About a fifth of the library was added after this comparison: most of its magnets, ordered alloys and semimetals, every crystal of over 24 atoms, and those with Pr, Nd or a noble gas.", "properties": {"valence offset": {"bar": "missed, with a mean error in a change of 0.92 eV, against a bar of 0.35 and 1.76 for predicting no change", "least_change_taken_as_resolved": "0.95 eV"}, "conduction offset": {"bar": "missed, with a mean error in a change of 0.70 eV, against a bar of 0.35 and 1.42 for predicting no change", "least_change_taken_as_resolved": "0.95 eV"}}}, "known_limit": "Our DFT code often warns that a k-mesh, which is shifted off Γ, lacks the crystal's symmetry. For 107 bulk crystals with that warning, the HSE06 gaps were within 0.1 eV of VASP's. Its effect on the slabs is untested.", "warnings": ["Nothing tests how far the two crystals would react in time, or whether this interface could be grown. Other faces, endings or oxygen contents can give very different values."], "caution": "Some of these results are doubtful; see the notes after them.", "substrate": {"formula": "ZnS", "space_group": "F-43m", "lattice_lengths_A": [5.37, 5.37, 5.37], "face": "(110)", "cells_in_the_ending": 1, "outer_planes_before_relaxing": "ZnS, ZnS at 1.9 Å", "on_the_relaxed_bare_face": "each element's outermost atom lies at a depth of 0.0 Å for S and 0.6 Å for Zn", "hse06_gap_eV": 3.4, "r2scan_rvv10_gap_without_spin_orbit_coupling_eV": 2.7, "spin_orbit_coupling_included": true, "bare_ionisation_energy_eV": 6.79, "bare_electron_affinity_eV": 3.39}, "film": {"formula": "Cu2O", "space_group": "Pn-3m", "lattice_lengths_A": [4.24, 4.24, 4.24], "face": "(110)", "cells_in_the_ending": 1, "outer_planes_before_relaxing": "Cu, Cu₂O₂ at 1.5 Å, Cu₂ at 3.0 Å (the cut goes through a plane of Cu₂, and leaves it partly filled, with Cu)", "on_the_relaxed_bare_face": "each element's outermost atom lies at a depth of 0.0 Å for Cu and 0.1 Å for O", "note": "The lattice lengths are the unstrained crystal's, and the bare levels the strained film's.", "hse06_gap_eV": 1.95, "r2scan_rvv10_gap_without_spin_orbit_coupling_eV": 0.79, "spin_orbit_coupling_included": true, "bare_ionisation_energy_eV": 5.4, "bare_electron_affinity_eV": 3.45}, "fit": "3 cells of Cu₂O(110) on 4 of ZnS(110), with [1-11] along [1-10], in 81.6 Å² and 224 atoms; the film is strained by +3.4% and +3.4% in the plane and −6.0% along its normal", "values": {"valence_offset_eV": 1.5, "conduction_offset_eV": 0.05, "work_of_separation_J_per_m2": 0.77, "shortest_distance_across_A": 2.0, "interface_dipole_eV": 0.11, "alignment": "between types I and II, as the two conduction edges are nearly level"}, "standard_errors": {}, "definitions": {"valence_offset_eV": "The film's valence edge less the substrate's.", "conduction_offset_eV": "The film's conduction edge less the substrate's.", "work_of_separation_J_per_m2": "The energy to part the interface into two relaxed slabs, with the film still strained.", "shortest_distance_across_A": "The shortest distance between an atom of the substrate and one of the film.", "interface_dipole_eV": "How far joining raises the film's levels against the substrate's, from where a common vacuum level puts them."}, "search": ["the learned potential PET-MAD, with D3's dispersion, relaxed 32 placings, and has a work of separation of 0.96 J/m² for this one, against its own bare slabs", "ZnS ends, before relaxing and in one cell of its face, in ZnS, ZnS at 1.9 Å", "Cu₂O ends, before relaxing and in one cell of its face, in Cu, Cu₂O₂ at 1.5 Å, Cu₂ at 3.0 Å (the cut goes through a plane of Cu₂, and leaves it partly filled, with Cu)"], "other_endings": [], "bonding": "shortest distance across 2.00 Å (O–Zn, the film's atom first); contacts within 1.17 times their covalent radii and 0.7 Å of both atoms' shortest: O–Zn 2.5 per nm² at 2.00–2.20 Å, Cu–S 4.9 per nm² at 2.08–2.71 Å, Cu–Zn 2.5 per nm² at 2.62–2.76 Å", "structure": {"cell_A": [[7.595, 0.0, 0.0], [0.0, 10.741, 0.0], [0.0, 0.0, 53.76]], "symbols": "Zn S Zn S Zn S Zn S Zn S Zn S Zn S Zn S Zn S Zn S Zn S Zn S Zn S Zn S Zn S Zn S Zn S Zn S Zn S Zn S Zn S Zn S Zn S Zn S Zn S Zn S Zn S Zn S Zn S Zn S Zn S Zn S Zn S Zn S Zn S Zn S Zn S Zn S Zn S Zn S Cu Cu Cu O O Cu Cu Cu Cu O O Cu Cu Cu Cu O O Cu Cu Cu Cu O O Cu Cu Cu Cu O O Cu Cu Cu Cu O O Cu Cu Cu Cu O O Cu Cu Cu Cu O O Cu Cu Cu Cu O O Cu Cu Cu Cu O O Cu Cu Cu Cu O O Cu Cu Cu Cu O O Cu Cu Cu Cu O O Cu Cu Cu Cu O O Cu Cu Cu Cu O O Cu Cu Cu Cu O O Cu Cu Cu Cu O O Cu Cu Cu Cu O O Cu Cu Cu Cu O O Cu Cu Cu Cu O O Cu Cu Cu Cu O O Cu Cu Cu Cu O O Cu Cu Cu Cu O O Cu Cu Cu Cu O O Cu", "substrate_atoms": 80, "positions_from_the_learned_potential_A": [[1.9, 3.07, 7.41], [3.8, 4.12, 6.85], [0.0, 10.74, 8.79], [1.9, 1.34, 8.89], [1.9, 2.7, 10.79], [0.0, 4.05, 10.75], [3.8, 5.37, 12.66], [1.9, 1.34, 12.66], [1.9, 2.69, 14.56], [3.8, 4.03, 14.56], [0.0, 0.0, 16.46], [1.9, 1.34, 16.46], [1.9, 2.69, 18.36], [0.0, 4.03, 18.36], [7.59, 0.03, 20.23], [1.9, 1.36, 20.27], [1.93, 2.57, 22.25], [0.04, 3.98, 22.16], [0.25, 0.01, 23.99], [2.02, 1.38, 24.18], [1.9, 8.44, 7.41], [3.8, 9.49, 6.85], [0.0, 5.37, 8.79], [1.9, 6.71, 8.89], [1.9, 8.07, 10.79], [0.0, 9.42, 10.75], [3.8, 10.74, 12.66], [1.9, 6.71, 12.66], [1.9, 8.06, 14.56], [3.8, 9.4, 14.56], [0.0, 5.37, 16.46], [1.9, 6.71, 16.46], [1.9, 8.06, 18.36], [0.0, 9.4, 18.36], [0.01, 5.36, 20.24], [1.92, 6.68, 20.24], [1.9, 8.11, 22.03], [0.01, 9.4, 22.12], [7.53, 5.61, 23.7], [1.76, 6.9, 24.06], [5.69, 3.07, 7.41], [7.59, 4.12, 6.85], [3.8, 10.74, 8.79], [5.7, 1.34, 8.89], [5.7, 2.7, 10.79], [3.8, 4.05, 10.75], [0.0, 5.37, 12.66], [5.7, 1.34, 12.66], [5.7, 2.69, 14.56], [0.0, 4.03, 14.56], [3.8, 0.0, 16.46], [5.7, 1.34, 16.46], [5.7, 2.69, 18.36], [3.8, 4.03, 18.36], [3.78, 10.73, 20.27], [5.67, 1.35, 20.25], [5.71, 2.68, 22.14], [3.78, 4.02, 22.2], [3.85, 0.04, 24.25], [5.85, 1.15, 23.84], [5.69, 8.44, 7.41], [7.59, 9.49, 6.85], [3.8, 5.37, 8.79], [5.7, 6.71, 8.89], [5.7, 8.07, 10.79], [3.8, 9.42, 10.75], [0.0, 10.74, 12.66], [5.7, 6.71, 12.66], [5.7, 8.06, 14.56], [0.0, 9.4, 14.56], [3.8, 5.37, 16.46], [5.7, 6.71, 16.46], [5.7, 8.06, 18.36], [3.8, 9.4, 18.36], [3.81, 5.34, 20.24], [5.7, 6.71, 20.27], [5.65, 8.18, 22.05], [3.76, 9.45, 22.25], [3.69, 5.71, 23.68], [5.65, 6.82, 23.97], [3.98, 10.53, 46.91], [6.23, 10.12, 46.21], [3.61, 8.26, 46.21], [2.93, 1.27, 46.33], [1.81, 8.23, 46.27], [1.1, 9.24, 44.93], [3.48, 0.51, 44.68], [3.62, 8.38, 43.46], [6.13, 10.16, 43.46], [0.4, 10.23, 43.52], [4.27, 10.12, 43.42], [3.57, 0.38, 42.07], [1.04, 9.33, 42.06], [6.1, 10.23, 40.66], [3.57, 8.43, 40.66], [2.89, 1.34, 40.66], [1.72, 8.37, 40.66], [1.04, 9.33, 39.25], [3.57, 0.38, 39.25], [3.57, 8.44, 37.84], [6.1, 10.22, 37.84], [0.36, 10.29, 37.84], [4.25, 10.16, 37.84], [3.57, 0.38, 36.43], [1.04, 9.33, 36.43], [6.1, 10.23, 35.02], [3.57, 8.43, 35.02], [2.89, 1.34, 35.02], [1.72, 8.37, 35.02], [1.04, 9.33, 33.61], [3.57, 0.38, 33.61], [3.57, 8.44, 32.2], [6.1, 10.22, 32.2], [0.36, 10.29, 32.2], [4.25, 10.16, 32.2], [3.57, 0.38, 30.79], [1.04, 9.33, 30.79], [6.12, 10.2, 29.32], [3.58, 8.53, 29.4], [2.91, 1.2, 29.29], [1.72, 8.53, 29.3], [1.05, 9.46, 27.8], [3.51, 0.42, 27.7], [3.49, 8.69, 26.72], [6.04, 10.22, 26.5], [0.32, 10.16, 26.16], [4.18, 10.31, 26.17], [5.68, 2.3, 25.57], [6.51, 6.94, 46.91], [1.17, 6.54, 46.21], [6.15, 4.68, 46.21], [5.46, 8.43, 46.33], [4.34, 4.65, 46.27], [3.63, 5.65, 44.93], [6.01, 7.67, 44.68], [6.15, 4.8, 43.46], [1.07, 6.58, 43.46], [2.93, 6.65, 43.52], [6.8, 6.54, 43.42], [6.1, 7.54, 42.07], [3.57, 5.75, 42.06], [1.04, 6.65, 40.66], [6.1, 4.85, 40.66], [5.42, 8.5, 40.66], [4.25, 4.79, 40.66], [3.57, 5.75, 39.25], [6.1, 7.54, 39.25], [6.1, 4.86, 37.84], [1.04, 6.64, 37.84], [2.89, 6.71, 37.84], [6.78, 6.58, 37.84], [6.1, 7.54, 36.43], [3.57, 5.75, 36.43], [1.04, 6.65, 35.02], [6.1, 4.85, 35.02], [5.42, 8.5, 35.02], [4.25, 4.79, 35.02], [3.57, 5.75, 33.61], [6.1, 7.54, 33.61], [6.1, 4.86, 32.2], [1.04, 6.64, 32.2], [2.89, 6.71, 32.2], [6.78, 6.58, 32.2], [6.1, 7.54, 30.79], [3.57, 5.75, 30.79], [1.06, 6.8, 29.49], [6.13, 4.84, 29.56], [5.43, 8.5, 29.36], [4.29, 4.62, 29.55], [3.67, 5.74, 28.23], [6.26, 7.53, 28.01], [6.2, 4.93, 26.95], [1.31, 6.58, 26.94], [3.14, 6.87, 26.92], [7.08, 6.52, 26.74], [1.15, 8.57, 25.41], [1.44, 3.36, 46.91], [3.7, 2.96, 46.21], [1.08, 1.1, 46.21], [0.4, 4.85, 46.33], [6.87, 1.07, 46.27], [6.17, 2.07, 44.93], [0.94, 4.09, 44.68], [1.09, 1.22, 43.46], [3.6, 3.0, 43.46], [5.46, 3.07, 43.52], [1.74, 2.96, 43.42], [1.04, 3.96, 42.07], [6.1, 2.17, 42.06], [3.57, 3.07, 40.66], [1.04, 1.27, 40.66], [0.36, 4.92, 40.66], [6.78, 1.21, 40.66], [6.1, 2.17, 39.25], [1.04, 3.96, 39.25], [1.04, 1.28, 37.84], [3.57, 3.06, 37.84], [5.42, 3.13, 37.84], [1.72, 3.0, 37.84], [1.04, 3.96, 36.43], [6.1, 2.17, 36.43], [3.57, 3.07, 35.02], [1.04, 1.27, 35.02], [0.36, 4.92, 35.02], [6.78, 1.21, 35.02], [6.1, 2.17, 33.61], [1.04, 3.96, 33.61], [1.04, 1.28, 32.2], [3.57, 3.06, 32.2], [5.42, 3.13, 32.2], [1.72, 3.0, 32.2], [1.04, 3.96, 30.79], [6.1, 2.17, 30.79], [3.56, 2.92, 29.49], [1.05, 1.16, 29.29], [0.37, 5.07, 29.52], [6.79, 1.18, 29.4], [6.02, 2.27, 28.14], [0.94, 4.02, 28.11], [1.0, 1.22, 26.6], [3.32, 3.2, 26.91], [5.17, 3.4, 26.93], [1.52, 2.99, 26.76], [4.75, 6.7, 25.92]], "relaxed_positions_A": [[1.9, 3.07, 7.41], [3.8, 4.12, 6.85], [0.0, 10.74, 8.79], [1.9, 1.34, 8.89], [1.9, 2.7, 10.79], [0.0, 4.05, 10.75], [3.8, 5.37, 12.66], [1.9, 1.34, 12.66], [1.9, 2.69, 14.56], [3.8, 4.03, 14.56], [0.0, 0.0, 16.46], [1.9, 1.34, 16.46], [1.9, 2.69, 18.36], [0.0, 4.03, 18.36], [7.58, 0.03, 20.25], [1.89, 1.36, 20.26], [1.93, 2.58, 22.24], [0.04, 4.0, 22.19], [0.24, -0.0, 24.03], [2.01, 1.38, 24.15], [1.9, 8.44, 7.41], [3.8, 9.49, 6.85], [0.0, 5.37, 8.79], [1.9, 6.71, 8.89], [1.9, 8.07, 10.79], [0.0, 9.42, 10.75], [3.8, 10.74, 12.66], [1.9, 6.71, 12.66], [1.9, 8.06, 14.56], [3.8, 9.4, 14.56], [0.0, 5.37, 16.46], [1.9, 6.71, 16.46], [1.9, 8.06, 18.36], [0.0, 9.4, 18.36], [0.01, 5.35, 20.27], [1.91, 6.68, 20.23], [1.9, 8.1, 22.05], [0.0, 9.4, 22.13], [7.51, 5.59, 23.81], [1.76, 6.89, 24.05], [5.69, 3.07, 7.41], [7.59, 4.12, 6.85], [3.8, 10.74, 8.79], [5.7, 1.34, 8.89], [5.7, 2.7, 10.79], [3.8, 4.05, 10.75], [0.0, 5.37, 12.66], [5.7, 1.34, 12.66], [5.7, 2.69, 14.56], [0.0, 4.03, 14.56], [3.8, 0.0, 16.46], [5.7, 1.34, 16.46], [5.7, 2.69, 18.36], [3.8, 4.03, 18.36], [3.78, 10.74, 20.29], [5.68, 1.36, 20.24], [5.71, 2.7, 22.15], [3.78, 4.03, 22.2], [3.84, 0.05, 24.27], [5.85, 1.17, 23.86], [5.69, 8.44, 7.41], [7.59, 9.49, 6.85], [3.8, 5.37, 8.79], [5.7, 6.71, 8.89], [5.7, 8.07, 10.79], [3.8, 9.42, 10.75], [0.0, 10.74, 12.66], [5.7, 6.71, 12.66], [5.7, 8.06, 14.56], [0.0, 9.4, 14.56], [3.8, 5.37, 16.46], [5.7, 6.71, 16.46], [5.7, 8.06, 18.36], [3.8, 9.4, 18.36], [3.82, 5.35, 20.26], [5.7, 6.71, 20.26], [5.64, 8.17, 22.06], [3.76, 9.45, 22.24], [3.69, 5.68, 23.77], [5.64, 6.83, 23.97], [3.99, 10.52, 46.94], [6.25, 10.11, 46.23], [3.63, 8.25, 46.23], [2.94, 1.26, 46.35], [1.82, 8.23, 46.3], [1.12, 9.23, 44.95], [3.49, 0.51, 44.7], [3.64, 8.38, 43.49], [6.14, 10.15, 43.48], [0.41, 10.23, 43.54], [4.29, 10.12, 43.45], [3.59, 0.38, 42.09], [1.05, 9.33, 42.09], [6.11, 10.22, 40.68], [3.58, 8.43, 40.68], [2.9, 1.34, 40.68], [1.74, 8.36, 40.68], [1.06, 9.33, 39.27], [3.59, 0.38, 39.27], [3.58, 8.43, 37.86], [6.12, 10.22, 37.86], [0.37, 10.29, 37.86], [4.27, 10.15, 37.86], [3.59, 0.38, 36.45], [1.05, 9.33, 36.45], [6.11, 10.22, 35.04], [3.58, 8.43, 35.04], [2.9, 1.34, 35.04], [1.74, 8.36, 35.04], [1.06, 9.33, 33.64], [3.59, 0.38, 33.63], [3.58, 8.43, 32.23], [6.12, 10.22, 32.22], [0.37, 10.29, 32.23], [4.27, 10.15, 32.23], [3.59, 0.38, 30.82], [1.05, 9.33, 30.81], [6.14, 10.17, 29.33], [3.59, 8.52, 29.41], [2.92, 1.18, 29.31], [1.73, 8.53, 29.31], [1.05, 9.46, 27.8], [3.5, 0.4, 27.71], [3.48, 8.67, 26.72], [6.03, 10.14, 26.5], [0.31, 10.13, 26.14], [4.17, 10.29, 26.17], [5.65, 2.35, 25.57], [6.52, 6.94, 46.94], [1.18, 6.53, 46.23], [6.16, 4.67, 46.23], [5.47, 8.42, 46.35], [4.35, 4.65, 46.3], [3.65, 5.65, 44.95], [6.02, 7.67, 44.7], [6.17, 4.79, 43.49], [1.08, 6.57, 43.48], [2.94, 6.65, 43.54], [6.82, 6.54, 43.45], [6.12, 7.54, 42.09], [3.59, 5.75, 42.09], [1.05, 6.64, 40.68], [6.12, 4.85, 40.68], [5.43, 8.5, 40.68], [4.27, 4.78, 40.68], [3.59, 5.75, 39.27], [6.12, 7.54, 39.27], [6.11, 4.85, 37.86], [1.05, 6.64, 37.86], [2.9, 6.71, 37.86], [6.8, 6.57, 37.86], [6.12, 7.54, 36.45], [3.59, 5.75, 36.45], [1.05, 6.64, 35.04], [6.12, 4.85, 35.04], [5.43, 8.5, 35.04], [4.27, 4.78, 35.04], [3.59, 5.75, 33.64], [6.12, 7.54, 33.63], [6.11, 4.85, 32.23], [1.05, 6.64, 32.22], [2.9, 6.71, 32.23], [6.8, 6.57, 32.23], [6.12, 7.54, 30.82], [3.59, 5.75, 30.81], [1.08, 6.79, 29.51], [6.15, 4.84, 29.57], [5.46, 8.46, 29.35], [4.3, 4.63, 29.57], [3.68, 5.74, 28.24], [6.28, 7.51, 27.98], [6.23, 4.91, 26.91], [1.29, 6.57, 26.97], [3.13, 6.86, 26.91], [7.08, 6.51, 26.66], [1.16, 8.54, 25.42], [1.46, 3.36, 46.94], [3.71, 2.95, 46.23], [1.1, 1.09, 46.23], [0.41, 4.84, 46.35], [6.88, 1.07, 46.3], [6.18, 2.07, 44.95], [0.96, 4.09, 44.7], [1.1, 1.21, 43.49], [3.61, 2.99, 43.48], [5.47, 3.07, 43.54], [1.75, 2.96, 43.45], [1.06, 3.96, 42.09], [6.12, 2.17, 42.09], [3.58, 3.06, 40.68], [1.05, 1.27, 40.68], [0.37, 4.92, 40.68], [6.8, 1.2, 40.68], [6.12, 2.17, 39.27], [1.05, 3.96, 39.27], [1.05, 1.27, 37.86], [3.58, 3.06, 37.86], [5.43, 3.13, 37.86], [1.74, 2.99, 37.86], [1.06, 3.96, 36.45], [6.12, 2.17, 36.45], [3.58, 3.06, 35.04], [1.05, 1.27, 35.04], [0.37, 4.92, 35.04], [6.8, 1.2, 35.04], [6.12, 2.17, 33.64], [1.05, 3.96, 33.63], [1.05, 1.27, 32.23], [3.58, 3.06, 32.22], [5.43, 3.13, 32.23], [1.74, 2.99, 32.23], [1.06, 3.96, 30.82], [6.12, 2.17, 30.81], [3.57, 2.92, 29.5], [1.06, 1.14, 29.33], [0.39, 5.06, 29.52], [6.8, 1.15, 29.42], [6.01, 2.24, 28.16], [0.98, 3.99, 28.13], [0.99, 1.18, 26.65], [3.32, 3.18, 26.89], [5.18, 3.39, 26.97], [1.52, 2.95, 26.77], [4.76, 6.69, 25.94]], "largest_force_eV_per_A": 0.015}, "notes_on_the_results": {"warnings": ["Cu₂O's bare levels, and so the dipole, are those of its partly filled plane, and may be far from a real surface's. So may the line-up, where the crystals hardly bond.", "The joined cell has rearranged, moving an atom of Cu in Cu₂O by 1.7 Å, and another search could end elsewhere.", "Alone, the slab of Cu₂O has rearranged, moving an atom of Cu by 2.1 Å. Its bare levels are that slab's, and the work is measured against it.", "The joined cell is the search's own, and wasn't started again from the lower bare film, so it may not be the lowest. A lower one would have a higher work, and could have another line-up and dipole.", "The comparison with measurements had each search's own bare slabs and joined cell, so it doesn't test a work that is found this way."]}, "run_times": ["structure search with the learned potential PET-MAD and D3 (224 atoms): 438 s on 16 vCPUs (AMD EPYC).", "r²SCAN+rVV10 potentials and edges of a bulk crystal in our DFT code, 2 runs (2 to 6 atoms): 4 to 6 s each on 16 vCPUs (AMD EPYC).", "HSE06 band edges of a bulk crystal in our DFT code, 2 runs (2 to 6 atoms): 9 s each on 16 vCPUs (AMD EPYC, Intel Xeon).", "r²SCAN+rVV10 relaxation of a slab in our DFT code, 3 runs (80 to 224 atoms): 49 to 671 s each on 16 vCPUs (Intel Xeon).", "r²SCAN+rVV10 single point of a slab in our DFT code, 3 runs (80 to 224 atoms): 45 to 698 s each on 16 vCPUs (Intel Xeon).", "r²SCAN+rVV10 relaxation of the film that starts from the table's slab in our DFT code (144 atoms): 1,063 s on 16 vCPUs (Intel Xeon).", "r²SCAN+rVV10 single point of the film that starts from the table's slab in our DFT code (144 atoms): 266 s on 16 vCPUs (Intel Xeon).", "HSE06 band edges of ZnS, at listed points and over the zone, in our DFT code (2 atoms): 8 s on 16 vCPUs (AMD EPYC).", "HSE06 band edges of Cu₂O, at listed points and over the zone, in our DFT code (6 atoms): 9 s on 16 vCPUs (AMD EPYC)."]}